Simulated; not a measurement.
{"material": "R-3m BaSiF₆(11-20) on P6₃/mmc MoSe₂(0001)", "family": "junctions of semiconductors and insulators", "design": {"substrate": "MoSe2", "film": "BaSiF6", "fit": 1}, "method": "One abrupt interface between two stoichiometric slabs in vacuum, at 0 K, with the film strained to the substrate. Indices are on the axes of each space group's standard setting. Each crystal was relaxed beforehand in r²SCAN+rVV10 in VASP. The learned potential PET-MAD ranked its faces and endings, and with D3 chose the arrangement, and but for magnetic metals and some other magnets set the film's thinning and inner displacements and each slab's far face, which DFT holds as they are. r²SCAN+rVV10 in our DFT code (PAW, 480 eV, dipole correction) relaxed up to 6 Å on each side of the interface, and the same atoms of each slab alone, for up to three pairs of endings. The values are those of the pair with the highest work of separation less the cost of its two cuts, which is the potential's less what the bare slabs gain in DFT. Band edges are those of the unstrained bulk crystals in HSE06, plus any spin–orbit shift from r²SCAN in VASP, lined up by the atoms' potentials in each slab's middle, and followed to the interface along any field there.", "check_against_measurements": {"summary": "The valence offsets were compared with published measurements on 103 pairs, whatever face was measured, and the conduction offsets on 40, many of them derived from measured gaps. They were 0.91 and 0.93 eV off (root mean square). Half of the valence offsets were within 0.38 eV, but 19 missed by over 1 eV, and the worst by 3.9 eV. Sorted afterwards, those with a face that is said to be made neutral by a partly filled plane, or with a warning of a field, did no better than predicting no change, and those with a gap of over 6 eV were about 1.2 eV off. The work and the dipole are unchecked. About a fifth of the library was added after this comparison: most of its magnets, ordered alloys and semimetals, every crystal of over 24 atoms, and those with Pr, Nd or a noble gas.", "properties": {"valence offset": {"bar": "missed, with a mean error in a change of 0.92 eV, against a bar of 0.35 and 1.76 for predicting no change", "least_change_taken_as_resolved": "0.95 eV"}, "conduction offset": {"bar": "missed, with a mean error in a change of 0.70 eV, against a bar of 0.35 and 1.42 for predicting no change", "least_change_taken_as_resolved": "0.95 eV"}}}, "warnings": ["Nothing tests how far the two crystals would react in time, or whether this interface could be grown. Other faces, endings or oxygen contents can give very different values."], "substrate": {"formula": "MoSe2", "space_group": "P6_3/mmc", "lattice_lengths_A": [3.31, 3.31, 13.126], "face": "(0001)", "cells_in_the_ending": 1, "outer_planes_before_relaxing": "Se, Mo at 1.7 Å", "on_the_relaxed_bare_face": "each element's outermost atom lies at a depth of 0.0 Å for Se and 1.7 Å for Mo", "hse06_gap_eV": 1.4, "r2scan_rvv10_gap_without_spin_orbit_coupling_eV": 1.0, "spin_orbit_coupling_included": true, "bare_ionisation_energy_eV": 5.4, "bare_electron_affinity_eV": 4.0}, "film": {"formula": "BaSiF6", "space_group": "R-3m", "lattice_lengths_A": [7.131, 7.131, 6.939], "face": "(11-20)", "cells_in_the_ending": 1, "outer_planes_before_relaxing": "F₂, BaSiF₂ at 1.2 Å, F₂ at 2.4 Å", "on_the_relaxed_bare_face": "each element's outermost atom lies at a depth of 0.0 Å for F, 1.1 Å for Si and 1.3 Å for Ba", "note": "The lattice lengths are the unstrained crystal's, and the bare levels the strained film's.", "hse06_gap_eV": 10.32, "r2scan_rvv10_gap_without_spin_orbit_coupling_eV": 8.84, "spin_orbit_coupling_included": true, "bare_ionisation_energy_eV": 10.57, "bare_electron_affinity_eV": 0.25}, "fit": "3 cells of BaSiF₆(11-20) on 9 of MoSe₂(0001), with [2-201] along [5-4-10], in 85.4 Å² and 252 atoms; the film is strained by +3.0% and −3.3% in the plane and +0.0% along its normal", "values": {"valence_offset_eV": -4.95, "conduction_offset_eV": 3.97, "work_of_separation_J_per_m2": 0.26, "shortest_distance_across_A": 3.05, "interface_dipole_eV": 0.22, "alignment": "straddling (type I), with the lower conduction edge in MoSe₂ and the higher valence edge in MoSe₂"}, "standard_errors": {}, "definitions": {"valence_offset_eV": "The film's valence edge less the substrate's.", "conduction_offset_eV": "The film's conduction edge less the substrate's.", "work_of_separation_J_per_m2": "The energy to part the interface into two relaxed slabs, with the film still strained.", "shortest_distance_across_A": "The shortest distance between an atom of the substrate and one of the film.", "interface_dipole_eV": "How far joining raises the film's levels against the substrate's, from where a common vacuum level puts them."}, "search": ["the learned potential PET-MAD, with D3's dispersion, relaxed 32 placings, and has a work of separation of 0.35 J/m² for this one", "MoSe₂ ends, before relaxing and in one cell of its face, in Se, Mo at 1.7 Å", "BaSiF₆ ends, before relaxing and in one cell of its face, in F₂, BaSiF₂ at 1.2 Å, F₂ at 2.4 Å"], "other_endings": [], "bonding": "shortest distance across 3.05 Å (F–Se, the film's atom first); contacts within 1.17 times their covalent radii and 0.7 Å of both atoms' shortest: none", "structure": {"cell_A": [[-1.655, 8.6, 0.0], [-9.93, 0.0, 0.0], [0.0, 0.0, 60.48]], "symbols": "Se Mo Se Se Mo Se Se Mo Se Se Mo Se Se Mo Se Se Mo Se Se Mo Se Se Mo Se Se Mo Se Se Mo Se Se Mo Se Se Mo Se Se Mo Se Se Mo Se Se Mo Se Se Mo Se Se Mo Se Se Mo Se Se Mo Se Se Mo Se Se Mo Se Se Mo Se Se Mo Se Se Mo Se Se Mo Se Se Mo Se Se Mo Se Se Mo Se Se Mo Se Se Mo Se Se Mo Se Se Mo Se Se Mo Se Se Mo Se Se Mo Se Se Mo Se F F Ba Si F F F F F F Ba Si F F F F F F Ba Si F F F F F F Ba Si F F F F F F Ba Si F F F F F F Ba Si F F F F F F Ba Si F F F F F F Ba Si F F F F F F Ba Si F F F F F F Ba Si F F F F F F Ba Si F F F F F F Ba Si F F F F F F Ba Si F F F F F F Ba Si F F F F F F Ba Si F F F F F F Ba Si F F F F F F Ba Si F F F F F F Ba Si F F F F", "substrate_atoms": 108, "positions_from_the_learned_potential_A": [[-4.96, 0.96, 7.22], [-6.62, 1.91, 8.87], [-4.96, 0.95, 10.52], [-6.62, 1.91, 13.8], [-4.96, 0.96, 15.46], [-6.62, 1.91, 17.12], [-4.96, 0.96, 20.37], [-6.62, 1.91, 22.03], [-4.96, 0.96, 23.69], [-6.61, 1.93, 26.94], [-4.96, 0.97, 28.59], [-6.61, 1.92, 30.24], [-6.62, 3.82, 7.22], [-8.27, 4.78, 8.87], [-6.62, 3.82, 10.52], [-8.27, 4.78, 13.8], [-6.62, 3.82, 15.46], [-8.27, 4.78, 17.12], [-6.62, 3.82, 20.37], [-8.27, 4.78, 22.03], [-6.62, 3.82, 23.69], [-8.27, 4.79, 26.94], [-6.62, 3.83, 28.6], [-8.27, 4.79, 30.25], [-8.27, 6.69, 7.22], [-9.93, 7.64, 8.87], [-8.27, 6.69, 10.52], [-9.93, 7.64, 13.8], [-8.27, 6.69, 15.46], [-9.93, 7.64, 17.12], [-8.27, 6.69, 20.37], [-9.93, 7.64, 22.03], [-8.27, 6.69, 23.69], [-9.92, 7.66, 26.94], [-8.26, 6.7, 28.59], [-9.92, 7.67, 30.25], [-1.65, 0.96, 7.22], [-3.31, 1.91, 8.87], [-1.65, 0.95, 10.52], [-3.31, 1.91, 13.8], [-1.66, 0.96, 15.46], [-3.31, 1.91, 17.12], [-1.66, 0.96, 20.37], [-3.31, 1.91, 22.03], [-1.66, 0.96, 23.69], [-3.3, 1.93, 26.94], [-1.65, 0.97, 28.59], [-3.3, 1.93, 30.24], [-3.31, 3.82, 7.22], [-4.96, 4.78, 8.87], [-3.31, 3.82, 10.52], [-4.96, 4.78, 13.8], [-3.31, 3.82, 15.46], [-4.96, 4.78, 17.12], [-3.31, 3.82, 20.37], [-4.96, 4.78, 22.03], [-3.31, 3.82, 23.69], [-4.96, 4.79, 26.95], [-3.3, 3.84, 28.59], [-4.96, 4.79, 30.25], [-4.96, 6.69, 7.22], [-6.62, 7.64, 8.87], [-4.96, 6.69, 10.52], [-6.62, 7.64, 13.8], [-4.96, 6.69, 15.46], [-6.62, 7.64, 17.12], [-4.96, 6.69, 20.37], [-6.62, 7.64, 22.03], [-4.96, 6.69, 23.69], [-6.61, 7.66, 26.94], [-4.95, 6.71, 28.6], [-6.61, 7.66, 30.25], [-8.27, 0.96, 7.22], [-9.93, 1.91, 8.87], [-8.27, 0.95, 10.52], [-9.93, 1.91, 13.8], [-8.27, 0.96, 15.46], [-9.93, 1.91, 17.12], [-8.27, 0.96, 20.37], [-9.93, 1.91, 22.03], [-8.27, 0.96, 23.69], [-9.92, 1.93, 26.94], [-8.26, 0.97, 28.59], [-9.92, 1.92, 30.24], [-9.93, 3.82, 7.22], [-1.65, 4.78, 8.87], [-9.93, 3.82, 10.52], [-1.66, 4.78, 13.8], [-9.93, 3.82, 15.46], [-1.66, 4.78, 17.12], [-9.93, 3.82, 20.37], [-1.66, 4.78, 22.03], [-9.93, 3.82, 23.69], [-1.64, 4.8, 26.94], [-9.92, 3.84, 28.6], [-1.65, 4.79, 30.25], [-1.65, 6.69, 7.22], [-3.31, 7.64, 8.87], [-1.65, 6.69, 10.52], [-3.31, 7.64, 13.8], [-1.66, 6.69, 15.46], [-3.31, 7.64, 17.12], [-1.66, 6.69, 20.37], [-3.31, 7.64, 22.03], [-1.66, 6.69, 23.69], [-3.3, 7.66, 26.94], [-1.64, 6.7, 28.6], [-3.3, 7.67, 30.24], [-7.82, 0.36, 53.26], [-8.04, 6.32, 53.26], [-6.0, 1.91, 51.98], [-6.83, 6.21, 52.12], [-7.07, 4.51, 52.09], [-8.79, 2.17, 52.1], [-8.01, 6.38, 50.89], [-7.86, 0.31, 50.88], [-6.75, 3.14, 49.64], [-9.12, 3.54, 49.64], [-4.9, 4.77, 48.49], [-7.94, 3.34, 48.44], [-8.23, 1.68, 48.45], [-7.64, 5.0, 48.46], [-9.13, 3.53, 47.26], [-6.74, 3.16, 47.26], [-7.84, 0.29, 46.08], [-8.02, 6.39, 46.08], [-6.01, 1.91, 44.88], [-6.83, 6.21, 44.88], [-7.11, 4.54, 44.88], [-8.76, 2.14, 44.89], [-8.03, 6.39, 43.69], [-7.84, 0.29, 43.69], [-6.74, 3.15, 42.51], [-9.13, 3.52, 42.51], [-4.9, 4.77, 41.32], [-7.94, 3.34, 41.32], [-8.21, 1.67, 41.32], [-7.66, 5.01, 41.32], [-9.13, 3.53, 40.13], [-6.74, 3.16, 40.13], [-7.84, 0.29, 38.95], [-8.02, 6.39, 38.95], [-6.01, 1.91, 37.76], [-6.83, 6.21, 37.77], [-7.12, 4.55, 37.74], [-8.75, 2.14, 37.75], [-8.02, 6.42, 36.57], [-7.85, 0.29, 36.56], [-6.76, 3.16, 35.32], [-9.12, 3.49, 35.33], [-1.04, 1.89, 34.25], [-7.94, 3.35, 34.1], [-8.17, 1.65, 34.07], [-7.71, 5.05, 34.14], [-9.16, 3.48, 32.96], [-6.73, 3.27, 32.95], [-5.62, 6.09, 53.26], [-4.18, 3.45, 53.26], [-3.8, 7.64, 51.98], [-2.97, 3.34, 52.12], [-3.21, 1.64, 52.09], [-6.59, 7.9, 52.1], [-4.15, 3.52, 50.89], [-5.65, 6.04, 50.88], [-2.88, 0.27, 49.64], [-5.26, 0.67, 49.64], [-1.04, 1.91, 48.49], [-4.07, 0.47, 48.44], [-6.02, 7.41, 48.45], [-3.78, 2.13, 48.46], [-5.27, 0.66, 47.26], [-2.88, 0.29, 47.26], [-5.64, 6.02, 46.08], [-4.16, 3.52, 46.08], [-3.8, 7.64, 44.88], [-2.97, 3.34, 44.88], [-3.25, 1.67, 44.88], [-6.56, 7.88, 44.89], [-4.17, 3.53, 43.69], [-5.64, 6.02, 43.69], [-2.88, 0.29, 42.51], [-5.27, 0.66, 42.51], [-1.04, 1.91, 41.32], [-4.07, 0.47, 41.32], [-6.0, 7.4, 41.32], [-3.8, 2.14, 41.32], [-5.27, 0.66, 40.13], [-2.88, 0.29, 40.13], [-5.64, 6.02, 38.95], [-4.16, 3.52, 38.95], [-3.8, 7.64, 37.76], [-2.97, 3.34, 37.77], [-3.26, 1.67, 37.75], [-6.54, 7.87, 37.76], [-4.16, 3.53, 36.57], [-5.64, 6.02, 36.56], [-2.89, 0.28, 35.31], [-5.25, 0.65, 35.32], [-8.77, 7.65, 34.26], [-4.08, 0.47, 34.09], [-6.01, 7.38, 34.08], [-3.8, 2.16, 34.1], [-5.3, 0.63, 32.95], [-2.87, 0.33, 32.93], [-1.75, 3.22, 53.26], [-0.32, 0.59, 53.26], [-9.87, 4.77, 51.98], [-9.04, 0.47, 52.12], [-10.94, 7.38, 52.09], [-2.72, 5.04, 52.1], [-0.29, 0.65, 50.89], [-1.79, 3.17, 50.88], [-10.61, 6.0, 49.64], [-3.05, 6.4, 49.64], [-8.76, 7.64, 48.49], [-1.87, 6.2, 48.44], [-2.16, 4.54, 48.45], [-1.57, 7.87, 48.46], [-3.06, 6.39, 47.26], [-10.6, 6.02, 47.26], [-1.77, 3.15, 46.08], [-0.3, 0.66, 46.08], [-9.87, 4.77, 44.88], [-9.04, 0.47, 44.88], [-10.97, 7.4, 44.88], [-2.69, 5.01, 44.89], [-0.31, 0.66, 43.69], [-1.78, 3.16, 43.69], [-10.6, 6.02, 42.51], [-3.06, 6.39, 42.51], [-8.76, 7.64, 41.32], [-1.87, 6.21, 41.32], [-2.14, 4.54, 41.32], [-1.59, 7.88, 41.32], [-3.06, 6.39, 40.13], [-10.6, 6.02, 40.13], [-1.77, 3.15, 38.95], [-0.3, 0.66, 38.95], [-9.87, 4.77, 37.76], [-9.04, 0.47, 37.77], [-10.98, 7.41, 37.74], [-2.68, 5.0, 37.75], [-0.3, 0.67, 36.56], [-1.78, 3.14, 36.56], [-10.61, 6.04, 35.32], [-3.04, 6.37, 35.31], [-4.9, 4.77, 34.27], [-1.86, 6.18, 34.09], [-2.1, 4.49, 34.12], [-1.62, 7.88, 34.07], [-3.07, 6.28, 32.93], [-10.56, 6.06, 32.95]], "relaxed_positions_A": [[-4.96, 0.96, 7.22], [-6.62, 1.91, 8.87], [-4.96, 0.95, 10.52], [-6.62, 1.91, 13.8], [-4.96, 0.96, 15.46], [-6.62, 1.91, 17.12], [-4.96, 0.96, 20.37], [-6.62, 1.91, 22.03], [-4.96, 0.96, 23.69], [-6.62, 1.91, 26.93], [-4.96, 0.95, 28.59], [-6.62, 1.9, 30.24], [-6.62, 3.82, 7.22], [-8.27, 4.78, 8.87], [-6.62, 3.82, 10.52], [-8.27, 4.78, 13.8], [-6.62, 3.82, 15.46], [-8.27, 4.78, 17.12], [-6.62, 3.82, 20.37], [-8.27, 4.78, 22.03], [-6.62, 3.82, 23.69], [-8.27, 4.77, 26.93], [-6.62, 3.81, 28.59], [-8.27, 4.78, 30.24], [-8.27, 6.69, 7.22], [-9.93, 7.64, 8.87], [-8.27, 6.69, 10.52], [-9.93, 7.64, 13.8], [-8.27, 6.69, 15.46], [-9.93, 7.64, 17.12], [-8.27, 6.69, 20.37], [-9.93, 7.64, 22.03], [-8.27, 6.69, 23.69], [-9.93, 7.64, 26.93], [-8.27, 6.68, 28.58], [-9.92, 7.65, 30.24], [-1.65, 0.96, 7.22], [-3.31, 1.91, 8.87], [-1.65, 0.95, 10.52], [-3.31, 1.91, 13.8], [-1.66, 0.96, 15.46], [-3.31, 1.91, 17.12], [-1.66, 0.96, 20.37], [-3.31, 1.91, 22.03], [-1.66, 0.96, 23.69], [-3.31, 1.91, 26.93], [-1.66, 0.95, 28.58], [-3.31, 1.91, 30.24], [-3.31, 3.82, 7.22], [-4.96, 4.78, 8.87], [-3.31, 3.82, 10.52], [-4.96, 4.78, 13.8], [-3.31, 3.82, 15.46], [-4.96, 4.78, 17.12], [-3.31, 3.82, 20.37], [-4.96, 4.78, 22.03], [-3.31, 3.82, 23.69], [-4.96, 4.77, 26.94], [-3.31, 3.82, 28.59], [-4.96, 4.77, 30.25], [-4.96, 6.69, 7.22], [-6.62, 7.64, 8.87], [-4.96, 6.69, 10.52], [-6.62, 7.64, 13.8], [-4.96, 6.69, 15.46], [-6.62, 7.64, 17.12], [-4.96, 6.69, 20.37], [-6.62, 7.64, 22.03], [-4.96, 6.69, 23.69], [-6.61, 7.64, 26.93], [-4.96, 6.69, 28.59], [-6.61, 7.63, 30.24], [-8.27, 0.96, 7.22], [-9.93, 1.91, 8.87], [-8.27, 0.95, 10.52], [-9.93, 1.91, 13.8], [-8.27, 0.96, 15.46], [-9.93, 1.91, 17.12], [-8.27, 0.96, 20.37], [-9.93, 1.91, 22.03], [-8.27, 0.96, 23.69], [-9.93, 1.91, 26.93], [-8.27, 0.95, 28.58], [-9.94, 1.9, 30.24], [-9.93, 3.82, 7.22], [-1.65, 4.78, 8.87], [-9.93, 3.82, 10.52], [-1.66, 4.78, 13.8], [-9.93, 3.82, 15.46], [-1.66, 4.78, 17.12], [-9.93, 3.82, 20.37], [-1.66, 4.78, 22.03], [-9.93, 3.82, 23.69], [-1.65, 4.77, 26.93], [-9.93, 3.82, 28.6], [-1.66, 4.77, 30.25], [-1.65, 6.69, 7.22], [-3.31, 7.64, 8.87], [-1.65, 6.69, 10.52], [-3.31, 7.64, 13.8], [-1.66, 6.69, 15.46], [-3.31, 7.64, 17.12], [-1.66, 6.69, 20.37], [-3.31, 7.64, 22.03], [-1.66, 6.69, 23.69], [-3.3, 7.64, 26.93], [-1.65, 6.68, 28.59], [-3.3, 7.65, 30.23], [-7.82, 0.36, 53.22], [-8.04, 6.32, 53.22], [-6.01, 1.91, 51.94], [-6.83, 6.21, 52.08], [-7.07, 4.51, 52.05], [-8.79, 2.17, 52.06], [-8.01, 6.38, 50.85], [-7.86, 0.31, 50.84], [-6.75, 3.14, 49.6], [-9.12, 3.54, 49.6], [-4.9, 4.77, 48.45], [-7.94, 3.34, 48.4], [-8.23, 1.68, 48.41], [-7.64, 5.0, 48.42], [-9.13, 3.53, 47.22], [-6.74, 3.16, 47.22], [-7.84, 0.29, 46.04], [-8.03, 6.39, 46.04], [-6.01, 1.91, 44.84], [-6.83, 6.21, 44.84], [-7.11, 4.54, 44.84], [-8.76, 2.14, 44.85], [-8.03, 6.39, 43.65], [-7.85, 0.29, 43.65], [-6.74, 3.15, 42.47], [-9.13, 3.52, 42.47], [-4.9, 4.77, 41.28], [-7.94, 3.34, 41.28], [-8.21, 1.67, 41.28], [-7.66, 5.01, 41.28], [-9.13, 3.53, 40.09], [-6.74, 3.16, 40.09], [-7.84, 0.29, 38.91], [-8.03, 6.39, 38.91], [-6.01, 1.91, 37.69], [-6.83, 6.22, 37.72], [-7.13, 4.55, 37.7], [-8.74, 2.13, 37.73], [-8.02, 6.42, 36.53], [-7.85, 0.28, 36.53], [-6.77, 3.17, 35.33], [-9.11, 3.5, 35.34], [-1.03, 1.9, 34.18], [-7.94, 3.36, 34.11], [-8.18, 1.66, 34.09], [-7.7, 5.05, 34.17], [-9.16, 3.5, 32.98], [-6.73, 3.25, 32.96], [-5.62, 6.09, 53.22], [-4.18, 3.45, 53.22], [-3.8, 7.64, 51.94], [-2.97, 3.34, 52.08], [-3.21, 1.64, 52.05], [-6.59, 7.9, 52.06], [-4.15, 3.52, 50.85], [-5.66, 6.04, 50.84], [-2.89, 0.27, 49.6], [-5.26, 0.67, 49.6], [-1.04, 1.91, 48.45], [-4.07, 0.47, 48.4], [-6.02, 7.41, 48.41], [-3.78, 2.13, 48.42], [-5.27, 0.66, 47.22], [-2.88, 0.29, 47.22], [-5.64, 6.02, 46.04], [-4.16, 3.52, 46.04], [-3.8, 7.64, 44.84], [-2.97, 3.34, 44.84], [-3.25, 1.67, 44.84], [-6.56, 7.88, 44.85], [-4.17, 3.53, 43.65], [-5.64, 6.02, 43.65], [-2.88, 0.29, 42.47], [-5.27, 0.66, 42.47], [-1.04, 1.91, 41.28], [-4.07, 0.47, 41.28], [-6.01, 7.41, 41.28], [-3.8, 2.14, 41.28], [-5.27, 0.66, 40.09], [-2.88, 0.29, 40.09], [-5.64, 6.02, 38.91], [-4.16, 3.52, 38.91], [-3.8, 7.64, 37.69], [-2.97, 3.34, 37.72], [-3.27, 1.68, 37.72], [-6.53, 7.88, 37.72], [-4.16, 3.55, 36.54], [-5.65, 6.01, 36.53], [-2.89, 0.28, 35.32], [-5.25, 0.66, 35.34], [-8.77, 7.65, 34.18], [-4.08, 0.48, 34.11], [-6.01, 7.39, 34.11], [-3.8, 2.17, 34.13], [-5.28, 0.64, 32.97], [-2.87, 0.33, 32.96], [-1.75, 3.22, 53.22], [-0.32, 0.59, 53.22], [-9.87, 4.78, 51.94], [-9.04, 0.47, 52.08], [-10.94, 7.38, 52.05], [-2.73, 5.04, 52.06], [-0.29, 0.65, 50.85], [-1.79, 3.17, 50.84], [-10.61, 6.0, 49.6], [-3.05, 6.4, 49.6], [-8.77, 7.64, 48.45], [-1.87, 6.21, 48.4], [-2.16, 4.54, 48.41], [-1.57, 7.87, 48.42], [-3.06, 6.39, 47.22], [-10.6, 6.02, 47.22], [-1.77, 3.15, 46.04], [-0.3, 0.66, 46.04], [-9.87, 4.77, 44.84], [-9.04, 0.47, 44.84], [-10.97, 7.41, 44.84], [-2.7, 5.01, 44.85], [-0.31, 0.66, 43.65], [-1.78, 3.16, 43.65], [-10.6, 6.02, 42.47], [-3.06, 6.39, 42.47], [-8.77, 7.64, 41.28], [-1.87, 6.21, 41.28], [-2.14, 4.54, 41.28], [-1.59, 7.88, 41.28], [-3.06, 6.39, 40.09], [-10.6, 6.02, 40.09], [-1.77, 3.15, 38.91], [-0.3, 0.66, 38.91], [-9.87, 4.77, 37.69], [-9.04, 0.47, 37.72], [-10.99, 7.41, 37.72], [-2.67, 5.0, 37.72], [-0.3, 0.68, 36.53], [-1.78, 3.13, 36.54], [-10.61, 6.05, 35.34], [-3.04, 6.37, 35.33], [-4.9, 4.77, 34.19], [-1.86, 6.19, 34.11], [-2.11, 4.5, 34.13], [-1.61, 7.89, 34.1], [-3.06, 6.29, 32.97], [-10.57, 6.05, 32.98]], "largest_force_eV_per_A": 0.219}, "run_times": ["structure search with the learned potential PET-MAD and D3 (252 atoms): 780 s on 16 vCPUs (Intel Xeon).", "r²SCAN+rVV10 potentials and edges of a bulk crystal in our DFT code, 2 runs (6 to 8 atoms): 5 to 7 s each on 16 vCPUs (AMD EPYC, Intel Xeon).", "HSE06 band edges of a bulk crystal in our DFT code, 2 runs (6 to 8 atoms): 8 to 9 s each on 16 vCPUs (AMD EPYC).", "r²SCAN+rVV10 relaxation of a slab in our DFT code, 3 runs (108 to 252 atoms): 114 to 1,970 s each on 16 vCPUs (AMD EPYC).", "r²SCAN+rVV10 single point of a slab in our DFT code, 3 runs (108 to 252 atoms): 87 to 763 s each on 16 vCPUs (AMD EPYC, Intel Xeon)."]}